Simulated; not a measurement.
{"formula": "LaRh3Ge2", "space_group": "Imma", "property": "Bader charges", "method": {"name": "r²SCAN, with Bader's analysis of the density", "program": "our DFT code", "known_error": "In our tests on over 100 crystals, our DFT code's and VASP's mean charges of an element differed by 0.01 e in the median, and by about 0.3 e at most, in perchlorates, where our DFT code's match a calculation with all the electrons."}, "notes": ["A Bader charge is not an oxidation state: in a salt it's usually smaller, and in an alloy it also counts how the atoms share the space.", "Our own script averages the atoms' charges, and gives any maximum of the density on a bond between two like atoms of a non-metal or metalloid to those atoms.", "Electrons between the atoms, as in an electride, count as an atom's unless the density has a maximum there."], "structure": {"cell": {"a": 7.401, "b": 9.885, "c": 5.707}, "sites": [["La", "4e", 0, 0.25, 0.7078], ["Rh", "4c", 0.25, 0.25, 0.25], ["Rh", "8f", 0.2809, 0, 0], ["Ge", "8h", 0, 0.0805, 0.2036]], "relaxed_in": "r²SCAN", "starting_structure": "a guess, made by putting other elements into another crystal's structure, and relaxing or resizing it with learned potentials"}, "values": {"mean_charges_e": {"La": 1.6, "Rh": -0.63, "Ge": 0.14}, "mean_basin_volumes_Å3": {"La": 20.9, "Rh": 18.4, "Ge": 14.2}}, "ground_state": {"method": "r²SCAN", "program": "our DFT code", "energy_above_hull_meV_per_atom": 0, "magnetic_order": "none"}, "notes_on_the_results": {"notes": ["The remaining notes are on the crystal's structure and ground state.", "An estimate puts this formula's other structure higher. It rests on a stored DFT result in ABINIT's r²SCAN, shifted by a fit to the scale of our DFT code's r²SCAN. Only the shift depends on a structure that a learned potential relaxed."]}, "run_times": {"this_property": ["Our DFT code, r²SCAN single point with Bader charges (12 atoms, 576 k-points): 20 s on 16 vCPUs (Intel Xeon)."]}}